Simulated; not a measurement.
{"formula": "Mn2AsTe", "space_group": "P-6m2", "property": "plasma frequency and Fermi velocity", "method": {"name": "r²SCAN", "program": "The DFT code and BoltzTraP2 26.3.1", "known_error": "In our tests on 28 metals, its plasma frequencies missed the measured ones by 13% in the median and were mostly too high, most of all in the magnets Fe and FeSn, at 1.7 and 2.6 times the measured."}, "notes": ["BoltzTraP2 interpolated the bands from 1870 irreducible k-points. The sums over the Fermi surface are at 300 K, without spin–orbit coupling, averaged over magnetic domains. The plasma frequency is Drude's, unscreened. All electrons are taken to have one mean free path λ, which isn't calculated. Correlations that make electrons heavier are left out.", "These are the figures of the magnetic order that is given, and can change much with that order.", "The remaining notes are on the crystal's structure and ground state.", "r²SCAN can give a metal moments that are too large, or that the real one lacks, and can choose the wrong order.", "r²SCAN's large moments on Mn made several metals' volumes over 5% too large in our tests."], "caution": "The crystal's structure or ground state is in some doubt; see the notes after the results.", "values": {"plasma_frequency_eV": 2.28, "rms_fermi_velocity_1e5_m_per_s": 3.25, "resistivity_times_mean_free_path_1e-16_ohm_m2": 33.8, "lowest_plasma_frequency_eV": 1.91, "highest_plasma_frequency_eV": 2.9, "resistivity_times_mean_free_path_along_best_axis_1e-16_ohm_m2": 22.7, "resistivity_times_mean_free_path_along_worst_axis_1e-16_ohm_m2": 44.9}, "structure": {"cell": {"a": 3.934, "c": 6.222}, "sites": [["Mn", "2g", 0, 0, 0.2237], ["As", "1c", "1/3", "2/3", 0], ["Te", "1f", "2/3", "1/3", 0.5]], "relaxed_in": "r²SCAN", "starting_structure": "a guess, made by putting other elements into a known structure and scaling its cell"}, "ground_state": {"method": "r²SCAN", "program": "dft", "energy_above_hull_meV_per_atom": 124, "magnetic_order": "antiferromagnetic"}, "notes_on_the_results": {"notes": ["The plasma frequency is 1.91 eV in the ab plane and 2.90 along c, with a root mean square of 2.28. On their own k-mesh, these sums have 0.39 states per eV and atom at the Fermi level.", "The resistivity times λ is 44.9 × 10⁻¹⁶ Ω m² in the ab plane and 22.7 along c, with a harmonic mean of 33.8.", "The remaining notes are on the crystal's structure and ground state.", "In its magnetic order, a distortion strains the crystal by up to 0.4% and shifts atoms by up to 0.02 Å, which is averaged out in the structure that is given."]}, "run_times": {"this_property": ["r²SCAN single point with band energies, 13 runs (16 atoms, 1,100 k-points, spin-polarised): from 77 s (bands at 54 k-points) to 7.0 min (bands at 320 k-points) on 16 vCPUs, summing to 40 min.", "BoltzTraP2, band interpolation and Boltzmann transport, 5 runs (16 atoms, 10 bands): from 3 s (54 irreducible k-points) to 24 s (1,870 irreducible k-points) on 4 vCPUs (AMD EPYC), summing to 41 s.", "Together these used 11 vCPU-hours."]}}